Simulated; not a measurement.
{"material": "Pnma CaTiO₃(100) on I-42m NiSi₃P₄(102)", "family": "junctions of semiconductors and insulators", "design": {"substrate": "NiSi3P4", "film": "CaTiO3", "fit": 1}, "method": "One abrupt interface between two stoichiometric slabs in vacuum, at 0 K, with the film strained to the substrate. Indices are on the axes of each space group's standard setting. Each crystal was relaxed beforehand in r²SCAN+rVV10 in VASP. The learned potential PET-MAD ranked its faces and endings, and with D3 chose the arrangement, and but for magnetic metals and some other magnets set the film's thinning and inner displacements and each slab's far face, which DFT holds as they are. r²SCAN+rVV10 in our DFT code (PAW, 480 eV, dipole correction) relaxed up to 6 Å on each side of the interface, and the same atoms of each slab alone, for up to three pairs of endings. The values are those of the pair with the highest work of separation less the cost of its two cuts, which is the potential's less what the bare slabs gain in DFT. Band edges are those of the unstrained bulk crystals in HSE06, plus any spin–orbit shift from r²SCAN in VASP, lined up by the atoms' potentials in each slab's middle, and followed to the interface along any field there.", "check_against_measurements": {"summary": "The valence offsets were compared with published measurements on 103 pairs, whatever face was measured, and the conduction offsets on 40, many of them derived from measured gaps. They were 0.91 and 0.93 eV off (root mean square). Half of the valence offsets were within 0.38 eV, but 19 missed by over 1 eV, and the worst by 3.9 eV. Sorted afterwards, those with a face that is said to be made neutral by a partly filled plane, or with a warning of a field, did no better than predicting no change, and those with a gap of over 6 eV were about 1.2 eV off. The work and the dipole are unchecked. About a fifth of the library was added after this comparison: most of its magnets, ordered alloys and semimetals, every crystal of over 24 atoms, and those with Pr, Nd or a noble gas.", "properties": {"valence offset": {"bar": "missed, with a mean error in a change of 0.92 eV, against a bar of 0.35 and 1.76 for predicting no change", "least_change_taken_as_resolved": "0.95 eV"}, "conduction offset": {"bar": "missed, with a mean error in a change of 0.70 eV, against a bar of 0.35 and 1.42 for predicting no change", "least_change_taken_as_resolved": "0.95 eV"}}}, "known_limit": "Our DFT code often warns that a k-mesh, which is shifted off Γ, lacks the crystal's symmetry. For 107 bulk crystals with that warning, the HSE06 gaps were within 0.1 eV of VASP's. Its effect on the slabs is untested.", "warnings": ["Nothing tests how far the two crystals would react in time, or whether this interface could be grown. Other faces, endings or oxygen contents can give very different values."], "caution": "Some of these results are doubtful; see the notes after them.", "substrate": {"formula": "NiSi3P4", "space_group": "I-42m", "lattice_lengths_A": [5.155, 5.155, 10.338], "face": "(102)", "cells_in_the_ending": 1, "outer_planes_before_relaxing": "NiSi₃P₄, NiSi₃P₄ at 1.9 Å", "on_the_relaxed_bare_face": "each element's outermost atom lies at a depth of 0.0 Å for P, 1.3 Å for Si and 1.3 Å for Ni", "hse06_gap_eV": 0.91, "r2scan_rvv10_gap_without_spin_orbit_coupling_eV": 0.42, "spin_orbit_coupling_included": false, "bare_ionisation_energy_eV": 5.51, "bare_electron_affinity_eV": 4.6}, "film": {"formula": "CaTiO3", "space_group": "Pnma", "lattice_lengths_A": [5.444, 7.62, 5.363], "face": "(100)", "cells_in_the_ending": 1, "outer_planes_before_relaxing": "O₂, CaTi₂O at 1.1 Å, CaO at 1.3 Å, O₂ at 2.3 Å", "on_the_relaxed_bare_face": "each element's outermost atom lies at a depth of 0.0 Å for O, 0.6 Å for Ca and 0.9 Å for Ti", "note": "The lattice lengths are the unstrained crystal's, and the bare levels the strained film's.", "hse06_gap_eV": 3.93, "r2scan_rvv10_gap_without_spin_orbit_coupling_eV": 2.82, "spin_orbit_coupling_included": false, "bare_ionisation_energy_eV": 7.59, "bare_electron_affinity_eV": 3.66}, "fit": "2 cells of CaTiO₃(100) on 1 of NiSi₃P₄(102), with [001] along [010], in 75.3 Å² and 244 atoms; the film is strained by −3.9% and −4.2% in the plane and +3.1% along its normal", "values": {"valence_offset_eV": -3.64, "conduction_offset_eV": -0.63, "work_of_separation_J_per_m2": 1.33, "shortest_distance_across_A": 1.67, "interface_dipole_eV": -1.57, "alignment": "staggered (type II), with the lower conduction edge in CaTiO₃ and the higher valence edge in NiSi₃P₄"}, "standard_errors": {"valence_offset_eV": 0.2, "conduction_offset_eV": 0.2, "interface_dipole_eV": 0.2}, "definitions": {"valence_offset_eV": "The film's valence edge less the substrate's.", "conduction_offset_eV": "The film's conduction edge less the substrate's.", "work_of_separation_J_per_m2": "The energy to part the interface into two relaxed slabs, with the film still strained.", "shortest_distance_across_A": "The shortest distance between an atom of the substrate and one of the film.", "interface_dipole_eV": "How far joining raises the film's levels against the substrate's, from where a common vacuum level puts them.", "standard_errors": "Rough allowances for tied endings, a field in a slab, charge in r²SCAN's bands or a semimetal's gap on the k-mesh. They aren't statistical, and leave out the method's own error."}, "search": ["the learned potential PET-MAD, with D3's dispersion, relaxed 32 placings, and has a work of separation of 1.40 J/m² for this one", "NiSi₃P₄ ends, before relaxing and in one cell of its face, in NiSi₃P₄, NiSi₃P₄ at 1.9 Å", "CaTiO₃ ends, before relaxing and in one cell of its face, in O₂, CaTi₂O at 1.1 Å, CaO at 1.3 Å, O₂ at 2.3 Å"], "other_endings": [], "bonding": "shortest distance across 1.67 Å (O–Si, the film's atom first); contacts within 1.17 times their covalent radii and 0.7 Å of both atoms' shortest: O–Si 4.0 per nm² at 1.67–1.68 Å, O–Ni 1.3 per nm² at 1.99 Å, Ti–Ni 1.3 per nm² at 2.64 Å, Ca–P 5.3 per nm² at 2.84–3.29 Å", "structure": {"cell_A": [[5.155, 0.0, 0.0], [0.0, 14.6, 0.0], [0.0, 0.0, 57.6]], "symbols": "P P Ni Si Si Si P P P P Ni Si Si Si P P P P Ni Si Si Si P P P P Ni Si Si Si P P P P Ni Si Si Si P P P P Ni Si Si Si P P P P Ni Si Si Si P P P P Ni Si Si Si P P P P Ni Si Si Si P P P P Ni Si Si Si P P P P Ni Si Si Si P P P P Ni Si Si Si P P P P Ni Si Si Si P P O O Ca O Ti Ti O Ca O O O O Ca O Ti Ti O Ca O O O O Ca O Ti Ti O Ca O O O O Ca O Ti Ti O Ca O O O O Ca O Ti Ti O Ca O O O O Ca O Ti Ti O Ca O O O O Ca O Ti Ti O Ca O O O O Ca O Ti Ti O Ca O O O O Ca O Ti Ti O Ca O O O O Ca O Ti Ti O Ca O O O O Ca O Ti Ti O Ca O O O O Ca O Ti Ti O Ca O O O O Ca O Ti Ti O Ca O O O O Ca O Ti Ti O Ca O O", "substrate_atoms": 104, "positions_from_the_learned_potential_A": [[1.27, 12.86, 8.03], [1.35, 5.44, 7.86], [0.56, 7.34, 8.58], [0.57, 0.31, 8.67], [0.4, 11.06, 9.13], [0.59, 3.49, 8.59], [1.14, 9.34, 7.95], [1.19, 1.85, 7.28], [3.93, 7.31, 9.73], [3.77, 0.26, 9.8], [2.15, 1.86, 9.58], [2.4, 9.0, 9.71], [2.52, 5.51, 9.7], [2.58, 12.91, 9.83], [3.75, 3.54, 9.77], [3.58, 10.94, 10.04], [1.27, 1.91, 11.6], [1.24, 9.18, 11.66], [0.06, 11.02, 11.51], [5.08, 3.7, 11.6], [5.07, 0.11, 11.64], [0.01, 7.29, 11.63], [1.22, 12.85, 11.66], [1.34, 5.46, 11.7], [3.91, 11.01, 13.39], [3.82, 3.77, 13.45], [2.58, 5.52, 13.46], [2.58, 12.82, 13.46], [2.58, 9.17, 13.46], [2.58, 1.87, 13.46], [3.82, 7.27, 13.48], [3.91, 0.03, 13.54], [1.33, 5.53, 15.21], [1.25, 12.89, 15.27], [0.0, 0.04, 15.29], [5.15, 7.34, 15.29], [5.15, 3.69, 15.29], [5.15, 10.99, 15.29], [1.25, 1.79, 15.3], [1.33, 9.15, 15.36], [3.91, 0.05, 17.04], [3.82, 7.41, 17.1], [2.58, 9.16, 17.11], [2.58, 1.86, 17.11], [2.58, 12.81, 17.11], [2.58, 5.51, 17.11], [3.82, 10.91, 17.13], [3.91, 3.67, 17.19], [1.33, 9.17, 18.86], [1.25, 1.93, 18.92], [0.0, 3.68, 18.94], [0.0, 10.98, 18.94], [0.0, 7.33, 18.94], [0.0, 0.03, 18.94], [1.25, 5.43, 18.95], [1.33, 12.79, 19.01], [3.91, 3.69, 20.69], [3.82, 11.05, 20.75], [2.58, 12.8, 20.76], [2.58, 5.5, 20.76], [2.58, 1.85, 20.76], [2.58, 9.15, 20.76], [3.82, 14.55, 20.78], [3.91, 7.31, 20.84], [1.33, 12.81, 22.51], [1.25, 5.57, 22.57], [0.0, 7.32, 22.59], [5.15, 0.02, 22.59], [5.15, 10.97, 22.59], [0.0, 3.67, 22.59], [1.25, 9.07, 22.6], [1.33, 1.83, 22.66], [3.91, 7.33, 24.34], [3.82, 0.09, 24.4], [2.58, 1.84, 24.41], [2.58, 9.14, 24.41], [2.58, 5.49, 24.41], [2.58, 12.79, 24.41], [3.82, 3.59, 24.43], [3.91, 10.95, 24.49], [1.33, 1.84, 26.15], [1.21, 9.22, 26.17], [0.02, 10.99, 26.19], [5.14, 3.65, 26.27], [5.15, 0.02, 26.27], [0.01, 7.29, 26.22], [1.26, 12.73, 26.24], [1.35, 5.46, 26.32], [3.9, 10.99, 27.93], [3.78, 3.72, 28.07], [2.56, 5.5, 28.07], [2.55, 12.81, 28.1], [2.61, 9.14, 27.93], [2.55, 1.81, 28.09], [3.81, 7.24, 28.03], [3.95, 14.6, 28.21], [1.25, 5.51, 29.84], [1.24, 12.82, 29.9], [0.08, 0.06, 29.98], [0.03, 7.36, 29.81], [0.06, 3.58, 29.85], [0.02, 10.94, 29.8], [1.46, 1.83, 30.0], [1.44, 9.14, 29.81], [2.2, 11.2, 50.32], [2.2, 0.02, 50.32], [3.2, 9.26, 49.72], [0.08, 12.91, 49.81], [0.7, 0.06, 49.42], [0.7, 11.16, 49.42], [0.41, 9.26, 49.75], [3.14, 12.91, 49.09], [4.1, 10.8, 48.19], [4.1, 7.72, 48.19], [1.48, 11.36, 47.76], [1.48, 14.46, 47.76], [0.39, 9.26, 46.94], [3.46, 12.91, 46.71], [3.12, 0.15, 46.61], [3.12, 11.06, 46.61], [2.59, 9.26, 46.46], [0.58, 12.91, 46.24], [4.58, 10.75, 45.43], [4.58, 7.77, 45.43], [2.0, 11.4, 44.95], [2.0, 14.42, 44.96], [3.13, 9.26, 44.1], [0.04, 12.91, 43.92], [0.48, 0.13, 43.79], [0.48, 11.08, 43.79], [0.91, 9.26, 43.65], [2.98, 12.91, 43.47], [4.11, 10.77, 42.62], [4.11, 7.75, 42.62], [1.53, 11.4, 42.15], [1.53, 14.42, 42.15], [0.4, 9.26, 41.3], [3.49, 12.91, 41.11], [3.05, 0.13, 40.98], [3.05, 11.08, 40.98], [2.62, 9.26, 40.85], [0.55, 12.91, 40.67], [4.58, 10.77, 39.81], [4.58, 7.75, 39.81], [2.0, 11.4, 39.34], [2.0, 14.42, 39.34], [3.13, 9.26, 38.49], [0.04, 12.91, 38.31], [0.48, 0.13, 38.17], [0.48, 11.08, 38.18], [0.91, 9.26, 38.04], [2.98, 12.91, 37.86], [4.09, 10.73, 36.97], [4.1, 7.76, 36.97], [1.52, 11.36, 36.47], [1.56, 14.44, 36.52], [0.45, 9.27, 35.77], [3.48, 12.87, 35.49], [3.06, 0.12, 35.27], [3.05, 11.07, 35.4], [2.61, 9.25, 35.07], [0.55, 13.0, 35.09], [4.69, 10.73, 34.27], [4.72, 7.76, 34.29], [2.21, 11.35, 33.53], [2.1, 14.37, 33.66], [3.17, 9.24, 32.63], [0.14, 12.86, 32.77], [0.44, 0.16, 32.52], [0.54, 11.05, 32.82], [0.91, 9.24, 32.48], [3.15, 12.93, 32.06], [4.37, 10.88, 31.26], [4.35, 7.55, 31.25], [2.2, 3.9, 50.32], [2.2, 7.32, 50.32], [3.2, 1.96, 49.72], [0.08, 5.61, 49.81], [0.7, 7.36, 49.42], [0.7, 3.86, 49.42], [0.41, 1.96, 49.75], [3.14, 5.61, 49.09], [4.1, 3.5, 48.19], [4.1, 0.42, 48.19], [1.48, 4.06, 47.76], [1.48, 7.16, 47.76], [0.39, 1.96, 46.94], [3.46, 5.61, 46.71], [3.12, 7.45, 46.61], [3.12, 3.76, 46.61], [2.59, 1.96, 46.46], [0.58, 5.61, 46.24], [4.58, 3.45, 45.43], [4.58, 0.47, 45.43], [2.0, 4.1, 44.95], [2.0, 7.12, 44.96], [3.13, 1.96, 44.1], [0.04, 5.61, 43.92], [0.48, 7.43, 43.79], [0.48, 3.78, 43.79], [0.91, 1.96, 43.65], [2.98, 5.61, 43.47], [4.11, 3.47, 42.62], [4.11, 0.45, 42.62], [1.53, 4.1, 42.15], [1.53, 7.12, 42.15], [0.4, 1.96, 41.3], [3.49, 5.61, 41.11], [3.05, 7.43, 40.98], [3.05, 3.78, 40.98], [2.62, 1.96, 40.85], [0.55, 5.61, 40.67], [4.58, 3.47, 39.81], [4.58, 0.45, 39.81], [2.0, 4.1, 39.34], [2.0, 7.12, 39.34], [3.13, 1.96, 38.49], [0.04, 5.61, 38.31], [0.48, 7.43, 38.17], [0.48, 3.78, 38.18], [0.91, 1.96, 38.04], [2.98, 5.61, 37.86], [4.1, 3.49, 36.98], [4.12, 0.45, 36.98], [1.54, 4.08, 36.51], [1.53, 7.16, 36.5], [0.43, 1.89, 35.72], [3.43, 5.63, 35.48], [3.06, 7.46, 35.38], [3.05, 3.75, 35.4], [2.63, 1.98, 35.13], [0.49, 5.6, 35.2], [4.7, 3.51, 34.34], [4.64, 0.4, 34.25], [2.21, 4.13, 33.53], [2.23, 7.12, 33.47], [3.14, 1.97, 32.71], [0.08, 5.62, 32.87], [0.54, 7.44, 32.82], [0.53, 3.76, 32.84], [0.88, 1.97, 32.69], [3.2, 5.57, 31.95], [4.37, 3.59, 31.31], [4.06, 0.32, 31.54]], "relaxed_positions_A": [[1.27, 12.86, 8.03], [1.35, 5.44, 7.86], [0.56, 7.34, 8.58], [0.57, 0.31, 8.67], [0.4, 11.06, 9.13], [0.59, 3.49, 8.59], [1.14, 9.34, 7.95], [1.19, 1.85, 7.28], [3.93, 7.31, 9.73], [3.77, 0.26, 9.8], [2.15, 1.86, 9.58], [2.4, 9.0, 9.71], [2.52, 5.51, 9.7], [2.58, 12.91, 9.83], [3.75, 3.54, 9.77], [3.58, 10.94, 10.04], [1.27, 1.91, 11.6], [1.24, 9.18, 11.66], [0.06, 11.02, 11.51], [5.08, 3.7, 11.6], [5.07, 0.11, 11.64], [0.01, 7.29, 11.63], [1.22, 12.85, 11.66], [1.34, 5.46, 11.7], [3.91, 11.01, 13.39], [3.82, 3.77, 13.45], [2.58, 5.52, 13.46], [2.58, 12.82, 13.46], [2.58, 9.17, 13.46], [2.58, 1.87, 13.46], [3.82, 7.27, 13.48], [3.91, 0.03, 13.54], [1.33, 5.53, 15.21], [1.25, 12.89, 15.27], [0.0, 0.04, 15.29], [5.15, 7.34, 15.29], [5.15, 3.69, 15.29], [5.15, 10.99, 15.29], [1.25, 1.79, 15.3], [1.33, 9.15, 15.36], [3.91, 0.05, 17.04], [3.82, 7.41, 17.1], [2.58, 9.16, 17.11], [2.58, 1.86, 17.11], [2.58, 12.81, 17.11], [2.58, 5.51, 17.11], [3.82, 10.91, 17.13], [3.91, 3.67, 17.19], [1.33, 9.17, 18.86], [1.25, 1.93, 18.92], [0.0, 3.68, 18.94], [0.0, 10.98, 18.94], [0.0, 7.33, 18.94], [0.0, 0.03, 18.94], [1.25, 5.43, 18.95], [1.33, 12.79, 19.01], [3.91, 3.69, 20.69], [3.82, 11.05, 20.75], [2.58, 12.8, 20.76], [2.58, 5.5, 20.76], [2.58, 1.85, 20.76], [2.58, 9.15, 20.76], [3.82, 14.55, 20.78], [3.91, 7.31, 20.84], [1.33, 12.81, 22.51], [1.25, 5.57, 22.57], [0.0, 7.32, 22.59], [5.15, 0.02, 22.59], [5.15, 10.97, 22.59], [0.0, 3.67, 22.59], [1.25, 9.07, 22.6], [1.33, 1.83, 22.66], [3.91, 7.33, 24.34], [3.82, 0.09, 24.4], [2.58, 1.84, 24.41], [2.58, 9.14, 24.41], [2.58, 5.49, 24.41], [2.58, 12.79, 24.41], [3.82, 3.59, 24.43], [3.91, 10.95, 24.49], [1.33, 1.84, 26.16], [1.22, 9.22, 26.18], [0.02, 10.99, 26.21], [5.14, 3.66, 26.28], [5.14, 0.01, 26.27], [0.01, 7.29, 26.24], [1.27, 12.74, 26.26], [1.35, 5.46, 26.33], [3.9, 10.99, 27.95], [3.79, 3.74, 28.08], [2.56, 5.51, 28.11], [2.55, 12.81, 28.13], [2.6, 9.14, 27.94], [2.55, 1.83, 28.08], [3.82, 7.24, 28.05], [3.95, 14.61, 28.22], [1.24, 5.51, 29.87], [1.23, 12.81, 29.93], [0.12, 0.09, 29.98], [0.03, 7.37, 29.84], [0.06, 3.59, 29.86], [0.02, 10.93, 29.81], [1.48, 1.86, 30.0], [1.45, 9.13, 29.84], [2.2, 11.19, 50.35], [2.2, 0.0, 50.35], [3.2, 9.25, 49.74], [0.08, 12.89, 49.83], [0.7, 0.05, 49.44], [0.7, 11.14, 49.44], [0.41, 9.24, 49.77], [3.13, 12.9, 49.12], [4.1, 10.79, 48.22], [4.1, 7.7, 48.22], [1.48, 11.34, 47.78], [1.48, 14.45, 47.78], [0.39, 9.24, 46.96], [3.46, 12.89, 46.73], [3.12, 0.14, 46.63], [3.12, 11.05, 46.63], [2.59, 9.24, 46.48], [0.58, 12.89, 46.26], [4.58, 10.73, 45.45], [4.58, 7.75, 45.45], [2.0, 11.38, 44.98], [2.0, 14.4, 44.98], [3.12, 9.24, 44.13], [0.04, 12.89, 43.94], [0.47, 0.12, 43.81], [0.47, 11.07, 43.81], [0.91, 9.24, 43.68], [2.98, 12.89, 43.49], [4.1, 10.75, 42.64], [4.1, 7.73, 42.64], [1.52, 11.38, 42.17], [1.53, 14.4, 42.17], [0.4, 9.24, 41.32], [3.49, 12.89, 41.14], [3.05, 0.12, 41.0], [3.05, 11.07, 41.0], [2.61, 9.24, 40.87], [0.55, 12.89, 40.69], [4.58, 10.75, 39.84], [4.58, 7.73, 39.84], [2.0, 11.38, 39.37], [2.0, 14.4, 39.37], [3.12, 9.24, 38.51], [0.04, 12.89, 38.33], [0.47, 0.12, 38.2], [0.47, 11.07, 38.2], [0.91, 9.24, 38.07], [2.98, 12.89, 37.88], [4.08, 10.72, 37.01], [4.09, 7.74, 37.0], [1.52, 11.35, 36.51], [1.55, 14.42, 36.55], [0.45, 9.25, 35.79], [3.48, 12.86, 35.53], [3.04, 0.1, 35.28], [3.05, 11.05, 35.41], [2.61, 9.23, 35.1], [0.54, 12.97, 35.12], [4.7, 10.73, 34.31], [4.71, 7.75, 34.33], [2.22, 11.35, 33.55], [2.12, 14.34, 33.67], [3.17, 9.22, 32.64], [0.13, 12.84, 32.82], [0.42, 0.14, 32.6], [0.54, 11.03, 32.84], [0.9, 9.21, 32.55], [3.15, 12.9, 32.04], [4.38, 10.87, 31.28], [4.34, 7.54, 31.28], [2.2, 3.89, 50.35], [2.2, 7.3, 50.35], [3.2, 1.95, 49.74], [0.08, 5.59, 49.83], [0.7, 7.35, 49.44], [0.7, 3.84, 49.44], [0.41, 1.94, 49.77], [3.13, 5.6, 49.12], [4.1, 3.49, 48.22], [4.1, 0.4, 48.22], [1.48, 4.04, 47.78], [1.48, 7.15, 47.78], [0.39, 1.94, 46.96], [3.46, 5.59, 46.73], [3.12, 7.44, 46.63], [3.12, 3.75, 46.63], [2.59, 1.94, 46.48], [0.58, 5.59, 46.26], [4.58, 3.43, 45.45], [4.58, 0.45, 45.45], [2.0, 4.08, 44.98], [2.0, 7.1, 44.98], [3.12, 1.94, 44.13], [0.04, 5.59, 43.94], [0.47, 7.42, 43.81], [0.47, 3.77, 43.81], [0.91, 1.94, 43.68], [2.98, 5.59, 43.49], [4.1, 3.45, 42.64], [4.1, 0.43, 42.64], [1.52, 4.08, 42.17], [1.53, 7.1, 42.17], [0.4, 1.94, 41.32], [3.49, 5.59, 41.14], [3.05, 7.42, 41.0], [3.05, 3.77, 41.0], [2.61, 1.94, 40.87], [0.55, 5.59, 40.69], [4.58, 3.45, 39.84], [4.58, 0.43, 39.84], [2.0, 4.08, 39.37], [2.0, 7.1, 39.37], [3.12, 1.94, 38.51], [0.04, 5.59, 38.33], [0.47, 7.42, 38.2], [0.47, 3.77, 38.2], [0.91, 1.94, 38.07], [2.98, 5.59, 37.88], [4.09, 3.47, 37.02], [4.12, 0.43, 37.03], [1.53, 4.06, 36.54], [1.53, 7.14, 36.53], [0.42, 1.88, 35.76], [3.42, 5.6, 35.51], [3.05, 7.44, 35.4], [3.05, 3.74, 35.41], [2.62, 1.96, 35.15], [0.49, 5.58, 35.22], [4.7, 3.48, 34.36], [4.64, 0.39, 34.3], [2.2, 4.13, 33.54], [2.22, 7.08, 33.5], [3.13, 1.96, 32.69], [0.03, 5.6, 32.93], [0.53, 7.4, 32.84], [0.53, 3.75, 32.85], [0.86, 1.95, 32.74], [3.19, 5.56, 31.94], [4.37, 3.59, 31.32], [4.09, 0.28, 31.57]], "largest_force_eV_per_A": 0.022}, "notes_on_the_results": {"warnings": ["The slab of NiSi₃P₄ carries a field, by which its levels are put 0.38 eV higher at the interface than in its middle. The values are less sure for that.", "Alone, the slab of NiSi₃P₄ has states deep in its gap, as a face that isn't fully reconstructed does. Its bare levels, the dipole and the work may therefore be far from a real surface's, and so may the line-up where the crystals hardly bond.", "The slab of CaTiO₃ carries a field, by which its levels are put 0.30 eV lower at the interface than in its middle. The values are less sure for that.", "In the slab of CaTiO₃, the elements' potentials have shifted from the bulk's by amounts that differ by 0.53 eV, and their mean places its edges.", "In r²SCAN's narrower gaps the two crystals' bands overlap, so charge that passes between them may make the offsets too small."]}, "run_times": ["structure search with the learned potential PET-MAD and D3 (244 atoms): 769 s on 16 vCPUs (AMD EPYC).", "r²SCAN+rVV10 potentials and edges of a bulk crystal in our DFT code, 2 runs (8 to 20 atoms): 7 to 10 s each on 16 vCPUs (AMD EPYC, Intel Xeon).", "HSE06 band edges of a bulk crystal in our DFT code (8 atoms): 8 s on 16 vCPUs (AMD EPYC).", "HSE06 band edges of a bulk crystal in our DFT code (20 atoms): 12 s on 60 vCPUs (AMD EPYC).", "r²SCAN+rVV10 relaxation of a slab in our DFT code, 3 runs (104 to 244 atoms): 237 to 1,421 s each on 16 vCPUs (Intel Xeon).", "r²SCAN+rVV10 single point of a slab in our DFT code, 3 runs (104 to 244 atoms): 112 to 607 s each on 16 vCPUs (Intel Xeon)."]}